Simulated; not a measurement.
{"formula": "CsRuO4", "space_group": "I4_1/a", "property": "lattice thermal conductivity", "of": {"temperature_K": 300}, "method": {"name": "harmonic phonons by finite displacements in r²SCAN", "program": "Our DFT code for the forces and phonopy 4.13 for the interpolation, with our own scripts for the force constants and sums", "known_error": "In our tests of r²SCAN, 11 of 136 crystals with a measured structure had an imaginary mode, and in 7 crystals whose lowest mode was at 20i to 73i cm⁻¹, VASP's lay within 9 cm⁻¹ of it."}, "notes": ["Its magnetic state has less symmetry than its space group, as has any distortion that comes with it, which can split modes, and where it makes two kinds of one named point, the softer is listed.", "The remaining notes are on the crystal's structure and ground state.", "r²SCAN can choose the wrong magnetic order, or give one to a crystal that really has none."], "caution": "Some of these results are doubtful; see the notes after them.", "values": {"conductivity_W_per_m_K": null}, "structure": {"origin_choice": 2, "cell": {"a": 5.866, "c": 14.602}, "sites": [["Cs", "4a", 0, 0.25, 0.125], ["Ru", "4b", 0, 0.25, 0.625], ["O", "16f", 0.0439, 0.0067, 0.6888]], "relaxed_in": "r²SCAN", "starting_structure": "a guess, made by putting other elements into another crystal's structure, and relaxing or resizing it with learned potentials"}, "ground_state": {"method": "r²SCAN", "program": "our DFT code", "energy_above_hull_meV_per_atom": 0, "magnetic_order": "antiferromagnetic"}, "notes_on_the_results": {"notes": ["No conductivity was calculated, since the Boltzmann equation needs every phonon to be real.", "With so small a gap the electrons are smeared by 0.15 eV, as a metal's are, which can put some of them across it.", "There are imaginary modes at 6 of the 8 wavevectors that were calculated. The lowest calculated mode is 29i cm⁻¹ at Γ. It has 59% of its kinetic energy on O, 25% on Ru and 16% on Cs. O moves furthest. So the crystal would distort at 0 K, unless zero-point motion prevents it. Heat can make such a structure stable, which harmonic phonons can't show.", "The remaining notes are on the crystal's structure and ground state.", "The crystal's relaxation moved far from the starting structure.", "Without a U, the gap in r²SCAN of a compound with moments on an open d shell can be several times too narrow.", "The ground state leaves out spin–orbit coupling, which is strong on Ru, and can change or remove the moments, and with them the order and any gap."]}, "run_times": {"this_property": ["Our DFT code, r²SCAN single point, 263 runs (spin-polarised): from 22 s (24 atoms, 144 k-points) to 12 min (48 atoms, 192 k-points) on 16 vCPUs, summing to 15 h.", "Our DFT code, r²SCAN single point, 45 runs (48 atoms, 192 k-points, spin-polarised): 2.9 to 9.2 min each on 32 vCPUs (Intel Xeon), summing to 3.7 h.", "phonopy, phonon spectrum and thermal properties from given force constants (12 atoms): 2 s on 4 vCPUs (Intel Xeon).", "phonopy, phonon density of states from given force constants (12 atoms): 2 s on 4 vCPUs (Intel Xeon).", "Together these used 354 vCPU-hours."]}}